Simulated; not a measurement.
{"what": "the Hf 4f XPS line, atom by atom", "series": ["the Hf 4f line in this stack, by the atom's bonds and depth, with typical atoms of the commonest and the most unlike bondings"], "stack": "HfSiO₄ on Si(001)", "model": "The clean cell has 234 atoms and is 10.9 × 10.9 Å in the plane. It repeats 17 Å of Si and 16 Å of amorphous HfSiO₄, with no vacuum. The cell is a periodic stack of 17 Å of Si(001), at its own r²SCAN lattice in the plane, and 16 Å of amorphous HfSiO₄, of about 5.5 g/cm³. The channel's two faces have 24 Si–O and 4 Si–H bonds, and 2 Si–Si between their own atoms. The film has just enough oxygen to close every shell. The learned potentials NEP89 and PET-MAD melted the film and cooled it over about 160 ps, with restraints that kept the faces' chosen bonds, the layers and a small dipole, and kept it from crystallising. It was chosen from several such quenches for a clean gap and a weak field in the channel, in r²SCAN. r²SCAN made and undid 24 defects in it, to let it settle, and relaxed its atoms and its period. A real interface has many local structures, and this is only one model.", "method": "XPS binding energies by ΔSCF in VASP 6.6.1, with plane waves to 420 eV and PAW potentials, in the screened hybrid HSE06, the meta-GGA r²SCAN and the GGA PBEsol, each self-consistent. A binding energy is the total energy with one core electron taken from one atom, less the ground state's, with the atoms held. The valence electrons relax about the hole. The hole is spherical and has no spin, and the other core electrons are frozen, so there are no multiplets, spin–orbit splittings, satellites or widths. The structures were relaxed beforehand in our DFT code's HSE06. The runs have the one k-point (¼, ¼, ¼). The electron leaves the cell, and the hole's periodic images are removed by this study's own solution of Komsa and Pasquarello's model, with the layers' calculated optical permittivities. That leaves a lone hole at its nearest interface, with the thick layer on each side going on for ever, and with any layer of under 8.5 Å between them as it is. No layer has free carriers. The PAW files are H, Hf_sv_GW, O and Si_GW. VASP's warning from BRMIX comes once, as a charged cell's run starts from neutral atoms' densities, and is harmless there. Where mixing didn't settle, a run went on by direct minimisation, and any error from FEXCP is that first try's.", "known_errors": "Against measurements, this study's HSE06 values (r²SCAN's at metals) were off on average by 0.32 eV (28.4%) in 55 shifts of atoms at interfaces or defects (with the right sign in 50 of the 51 of 0.3 eV or more), 0.33 eV (12.1%) in 16 shifts between layers (with the right sign in 16 of the 16 of 0.3 eV or more) and 0.42 eV (42% of a typical shift of 1 eV) in 38 lines counted from another element's or from a metal's Fermi level. Our marks are 25% with nine right signs in ten for each of the first two groups, and 0.5 eV for the third. By those, the first misses. Without GeO₂'s values, whose miss led us to change Ge's PAW file, the first group was 0.29 eV (26.6%) off, and the first misses. 49 more measured values have no calculated one. A measured peak's assignment to a bonding is itself often inferred, and some were measured on another shell, as Ga's and Ge's 3d. As a test of the frozen core, HSE06's shifts between gas molecules were set against all-electron ΔSCF in PySCF: Hf 4f was, on average over 3 shifts, 0.29 eV (21%) too large. In r²SCAN, a cell of twice the area moved six shifts in three clean stacks by up to 0.04 eV (4% of a shift of 1 eV), and a 4 × 4 mesh of k-points by up to 0.01. A shift between two layers includes this model's interface dipole. Its error can only be judged from the band offsets, which have the functional's own error too.", "notes": ["A hole and its periodic images can pull an empty level under the filled ones, and the lowest state then has electrons in that level, which sudden photoemission need not put there. Where that happened or was likely, or the run didn't settle, the value is instead that of the state which direct minimisation reaches from the ground state's orbitals, with no empty bands, of which VASP warns. That is so in HSE06, r²SCAN and PBEsol for Hf144, Hf152 and Hf222, and in r²SCAN and PBEsol for Hf155.", "No value is given where a run didn't converge or gave no result. That is so in HSE06 for Hf225.", "No value is given where the hole pulls an empty level under the filled ones, and draws electrons into it, which sudden photoemission need not do. That is so in r²SCAN and PBEsol for Hf225."], "conventions": "A shift is positive where the binding energy is higher, and counts from a layer's mean line in the clean stack: Hf 4f from that of the amorphous HfSiO₄. A mean line is that of the layer's regular inner atoms, with their mean initial state and the mean screening of up to three of them. A shift's initial-state part is that of the core's Kohn–Sham level in the ground state, and its final-state part is the rest, which comes from how the hole is screened. Each binding energy is calculated as a difference from the same line in a gas. A shift uses no measured value. The valence edge of Si is its bulk's, at the layer's middle in the clean stack, in each functional's own bands, and a crystal's includes spin–orbit coupling. Its distance from this cell's last filled level is our DFT code's, with r²SCAN's for PBEsol. A measurement from the Fermi level is higher by that level's height over the edge. An IAO charge is an atom's charge in our DFT code's intrinsic atomic orbitals, in HSE06, without the hole. Atoms keep their numbers in the clean stack. A depth counts from the plane that divides two layers, which an interface's own atoms can lie on either side of. Interface 1 is the upper (001) face of Si under HfSiO₄. Interface 2 is the lower (001) face of Si under HfSiO₄.", "mean_lines": [{"line": "Hf 4f", "layer": "amorphous HfSiO₄", "inner_atoms": 13, "of_which_a_hole_counts_in_the_mean": 3, "shift_eV": "the zero", "Hf 4f binding energy from the valence edge of Si, less that of gaseous HfF₄ from the vacuum, eV": {"HSE06": -8.24, "r²SCAN": -7.96, "PBEsol": -7.85}, "standard_deviation_of_their_initial_state_shifts_in_PBEsol_eV": 0.38, "slope_of_the_layer's_initial_state_shifts_along_z_in_PBEsol_eV_per_nm": 0.19, "part of the line that is screening by the other layers, in the continuum model, eV": -0.15}], "atoms_with_a_hole": [{"atom": "Hf144", "place": "6.1 Å into the amorphous HfSiO₄ from interface 1", "bonds_angstrom": {"O177": 2.034, "O212": 2.084, "O202": 2.108, "O189": 2.165, "O217": 2.169, "O205": 2.182}, "iao_charge": 1.66, "Hf 4f shift, eV": {"HSE06": 0.36, "r²SCAN": 0.34, "PBEsol": 0.33}, "parts_of_PBEsol's_shift_eV": {"initial_state": 0.32, "final_state": 0.01}}, {"atom": "Hf152", "place": "6.9 Å into the amorphous HfSiO₄ from interface 1", "bonds_angstrom": {"O150": 1.942, "O164": 1.973, "O221": 1.984, "O205": 2.107, "O189": 2.22}, "iao_charge": 1.67, "Hf 4f shift, eV": {"HSE06": 0.03, "r²SCAN": 0.06, "PBEsol": 0.08}, "parts_of_PBEsol's_shift_eV": {"initial_state": -0.11, "final_state": 0.19}}, {"atom": "Hf222", "place": "7.1 Å into the amorphous HfSiO₄ from interface 2", "bonds_angstrom": {"O187": 1.976, "O167": 1.986, "O186": 2.191, "O158": 2.2, "O136": 2.252, "O128": 2.305, "O151": 2.322}, "iao_charge": 1.66, "Hf 4f shift, eV": {"HSE06": -0.02, "r²SCAN": 0.0, "PBEsol": 0.0}, "parts_of_PBEsol's_shift_eV": {"initial_state": -0.1, "final_state": 0.1}}, {"atom": "Hf155", "place": "7.0 Å into the amorphous HfSiO₄ from interface 2", "bonds_angstrom": {"O197": 1.927, "O184": 1.982, "O158": 2.003, "O206": 2.134, "O168": 2.194, "O163": 2.309}, "iao_charge": 1.59, "Hf 4f shift, eV": {"HSE06": -0.69, "r²SCAN": -0.61, "PBEsol": -0.58}, "parts_of_PBEsol's_shift_eV": {"initial_state": -0.69, "final_state": 0.11}}, {"atom": "Hf145", "place": "3.1 Å into the amorphous HfSiO₄ from interface 2", "bonds_angstrom": {"O188": 1.973, "O160": 2.017, "O123": 2.022, "O180": 2.051, "O151": 2.261, "O210": 2.684}, "iao_charge": 1.64, "Hf 4f shift, eV": {"HSE06": -0.51, "r²SCAN": -0.53, "PBEsol": -0.51}, "parts_of_PBEsol's_shift_eV": {"initial_state": -0.31, "final_state": -0.2}}, {"atom": "Hf225", "place": "3.1 Å into the amorphous HfSiO₄ from interface 2", "bonds_angstrom": {"O125": 1.943, "O130": 2.002, "O200": 2.149, "O148": 2.162, "O176": 2.174, "O131": 2.305}, "iao_charge": 1.69}], "agreement_of_the_functionals_on_those_shifts": {"margin": 0.1, "all methods": {"on_each_atom's_sign": {"agree": 3, "disagree": 0, "too_close_to_tell": 2}, "on_each_pair's_order": {"agree": 8, "disagree": 0, "too_close_to_tell": 2}}, "r²SCAN against HSE06": {"on_each_atom's_sign": {"agree": 3, "disagree": 0, "too_close_to_tell": 2}, "on_each_pair's_order": {"agree": 8, "disagree": 0, "too_close_to_tell": 2}, "mean_difference": 0.018, "mean_absolute_difference_as_percent_of_the_mean_size": 10.6, "mean_absolute_difference_in_changes_between_atoms_as_percent_of_their_mean_size": 9.5}, "PBEsol against HSE06": {"on_each_atom's_sign": {"agree": 3, "disagree": 0, "too_close_to_tell": 2}, "on_each_pair's_order": {"agree": 8, "disagree": 0, "too_close_to_tell": 2}, "mean_difference": 0.03, "mean_absolute_difference_as_percent_of_the_mean_size": 13.0, "mean_absolute_difference_in_changes_between_atoms_as_percent_of_their_mean_size": 12.5}}, "PBEsol's initial-state shifts of all the Hf atoms, with no hole": [{"layer": "amorphous HfSiO₄", "bonded_to": "five O", "atoms": 1, "mean_eV": -0.11}, {"layer": "amorphous HfSiO₄", "bonded_to": "six O", "atoms": 15, "mean_eV": 0.07, "range_eV": [-0.69, 0.67]}, {"layer": "amorphous HfSiO₄", "bonded_to": "seven O", "atoms": 3, "mean_eV": -0.01, "range_eV": [-0.6, 0.68]}], "median minutes for one hole on 32 CPUs, with each functional starting from the last one's orbitals": {"PBEsol": 3.2, "r²SCAN": 6.0, "HSE06": 124.5}, "run_times": ["single points of the ground state in VASP, in PBEsol, then r²SCAN, then HSE06 (234 atoms): 3,234 s on 32 vCPUs (Intel Xeon).", "single points with a core hole in VASP, in PBEsol, then r²SCAN, then HSE06, 6 runs (234 atoms): 3,703 to 8,796 s each on 32 vCPUs (AMD EPYC, Intel Xeon).", "single points with a core hole and no empty bands in VASP, from PBEsol's ground state, in PBEsol, then r²SCAN, 4 runs (234 atoms): 845 to 1,434 s each on 32 vCPUs (AMD EPYC, Intel Xeon).", "single points with a core hole and no empty bands in VASP, from PBEsol's ground state, in PBEsol, then r²SCAN, then HSE06, 3 runs (234 atoms): 7,949 to 15,369 s each on 32 vCPUs (AMD EPYC)."]}